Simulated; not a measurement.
{"subject": "a clean grain boundary", "material": "C (diamond)", "boundary": "Σ17 (410)[001] symmetric tilt boundary", "method": "Plane-wave PAW DFT in our DFT code, at 0 K, without vibrations or spin–orbit coupling. The cell is a periodic bicrystal of 96 atoms, with two equivalent boundaries about 11 Å apart. r²SCAN relaxed its atoms (to 0.01 eV/Å, from a shaken start in place of the program's test for saddles) and its third vector, with the other two held at r²SCAN's bulk lattice. The boundary's energy is the bicrystal's excess over the perfect crystal, on the same k-points in the plane. The work of separation is the energy to part one boundary into two faces in the same repeat, so it has no plastic work and no larger reconstruction. The faces are as the cut leaves them, and may keep part of the boundary. r²SCAN relaxed the faces on a coarser mesh, and their energy is on the bicrystal's. The values in HSE06 and PBEsol are single points on r²SCAN's structures, scaled evenly to each method's own bulk volume. The bicrystal's mesh has 16 k-points (12 in HSE06), a Gaussian smearing of 0.01 eV is extrapolated to none, and the smooth cutoff's middle is 450 eV in r²SCAN, 390 eV in HSE06 and 450 eV in PBEsol. The search for lower electronic states was on for these energies.", "search": "Potentials only proposed the structures. 1,019 trials, many with annealing, varied the grains' slide and the boundary's number of atoms, in repeats of up to 2 coincidence cells. Most ran on Tersoff's and Kumagai's potentials for silicon, scaled to this lattice, and the learned potential PET-MAD ranked the best. The first two searches, which were independent, ended on the same energy. r²SCAN relaxed 4 candidates, and this is the lowest that ended soundly, or the simplest within 0.003 J/m² plus 0.7% of it. The cut is the weakest that the potential found among 92 flat and wavy ones.", "lab_check": "Our energies of semiconductors' boundaries have no lab check, as we found no usable measurement in Si or Ge.", "our_tests": "These are of samples from all our crystals. Of 62 boundaries searched again, about three times as long and from other seeds, 4 fell by 3 to 5% in energy and no other by over 1%. In 30, grains 1.7 times as thick changed the energy by 1.3% on average (at most 6.5%), and the excess volume by 0.03 Å (10% of its mean). Relaxing 13 again, with no symmetry and the program's own tolerances and test for saddles, left 12 within 0.5%, while one grain of the other transformed. On six, VASP's r²SCAN was within 3% of our DFT code's in the work of separation, and in the energy within 4%, or 0.003 J/m² for a twin of 0.02.", "doubts": ["Its work of separation is an upper bound, as a larger repeat or a further search may find a weaker cut."], "geometry": {"relation": "The upper grain is the lower one turned by 180° about the boundary's normal.", "disorientation_deg": 28.1, "lower_grain's_directions": {"x": "[001]", "y": "[1-40]"}, "r²SCAN_lattice_constants_A": [3.56, 3.56, 3.56], "in_series": ["symmetric tilt about [001], at 28.1° (the tilt angle, which is 0° on (100))"]}, "boundary_energy_J_m2": {"r²SCAN": 4.069, "HSE06": 4.163, "PBEsol": 3.896}, "work_of_separation_J_m2": {"r²SCAN": 7.34, "HSE06": 7.62, "PBEsol": 7.36}, "agreement": "The methods agree on the sign of the boundary's energy, and span 7% of r²SCAN's value. The methods agree on the sign of the work of separation, and span 4% of r²SCAN's value.", "r²SCAN_plain_faces": {"about": "r²SCAN relaxed the perfect crystal's slab, 14 Å thick or more and in its smallest repeat, at the flat cut on this plane that the potential found weakest. Where the grains' planes differ, it's the mean of their two slabs. The work to those faces is the work of that cleaving less the boundary's energy.", "work_of_cleaving_the_perfect_crystal_J_m2": 11.41, "work_of_separation_to_those_faces_J_m2": 7.34}, "r²SCAN_form": {"about": "A bond joins atoms within 1.93 Å. An atom is disturbed if its nearest shells, of twelve or more atoms, lie, as a root mean square, over a tenth of the shortest bond from their places in either grain. A hole's radius is the distance from its middle to the nearest nucleus. Counts are for one boundary.", "excess_volume_A3_per_A2": 0.18, "repeat_in_coincidence_cells": 1, "repeat's_area_A2": 26.1, "the_boundary's_plane_is": "no mirror or glide plane", "disturbed_atoms_per_nm2": 91.9, "net_bonds_missing_per_nm2": 0.0, "bonds_cut_in_separation_per_nm2": 23.0, "shortest_distances_A": {"bicrystal": {"C–C": 1.45}, "bulk": {"C–C": 1.54}}, "roomiest_hole's_radius_A": {"bicrystal": 1.81, "bulk": 1.54}}, "r²SCAN_sites": {"about": "The 12 most disturbed of the boundary's unlike sites, and then the bulk's.", "columns": ["element", "height_over_the_boundary_A", "in_each_repeat", "bonds", "shortest_bond_A", "mean_bond_A", "voronoi_volume_A3", "bader_charge_e"], "rows": [["C", 0.33, 1, 4, 1.53, 1.59, 6.2, -0.01], ["C", -0.7, 1, 4, 1.5, 1.59, 6.2, -0.06], ["C", -1.02, 1, 4, 1.45, 1.56, 5.7, -0.01], ["C", 0.24, 1, 4, 1.45, 1.52, 5.5, 0.02], ["C", 0.06, 1, 4, 1.5, 1.59, 6.1, 0.0], ["C", -0.51, 1, 4, 1.55, 1.61, 6.5, -0.03], ["C", -1.7, 1, 4, 1.5, 1.51, 5.4, -0.01], ["C", 0.72, 1, 4, 1.52, 1.59, 6.3, -0.03], ["C", -1.05, 1, 4, 1.57, 1.61, 6.7, -0.02], ["C", 0.64, 1, 4, 1.49, 1.54, 5.8, 0.0], ["C", -1.14, 1, 4, 1.5, 1.52, 5.5, 0.03], ["C", 1.12, 1, 4, 1.48, 1.54, 5.8, -0.02], ["C", "bulk", null, 4, 1.54, 1.54, 5.6, 0.0]]}, "band_edges_eV": {"about": "The bicrystal's levels are of its sampled k-points alone, which can miss their extremes by tenths of an eV, and a level within about 0.05 eV of an edge can't be told from it. The grains' edges are the perfect crystal's, aligned by the potentials at the atoms in their middles, and where the grains differ, the edge nearer to midgap is taken, and their offset alone narrows the cell's gap. A level beyond its edge, or a gap wider than the crystal's, comes from that sampling or the thin grains, and means only that no level was found in the gap there.", "r²SCAN": {"gap": 3.91, "the_perfect_crystal's_gap": 4.36, "highest_filled_level_over_the_valence_edge": -0.4, "lowest_empty_level_over_the_conduction_edge": -0.85}, "HSE06": {"gap": 4.89, "the_perfect_crystal's_gap": 5.33, "highest_filled_level_over_the_valence_edge": -0.41, "lowest_empty_level_over_the_conduction_edge": -0.84}, "PBEsol": {"gap": 3.62, "the_perfect_crystal's_gap": 4.03, "highest_filled_level_over_the_valence_edge": -0.38, "lowest_empty_level_over_the_conduction_edge": -0.79}}, "r²SCAN_other_forms": [{"repeat_in_coincidence_cells": 1, "boundary_energy_J_m2": 4.114, "excess_volume_A3_per_A2": 0.12}, {"repeat_in_coincidence_cells": 1, "boundary_energy_J_m2": 4.207, "excess_volume_A3_per_A2": 0.36}], "r²SCAN_structure": {"about": "The relaxed bicrystal, in Cartesian Å. One boundary lies at z = 10.55, and the other at about 0.", "cell": [[3.56, 0.0, 0.0], [-1.78, 7.339, 0.0], [0.0, 0.0, 21.092]], "atoms": ["C 1.83 6.14 0.06", "C 2.51 2.79 0.24", "C 0.11 1.68 0.33", "C -0.25 4.05 0.64", "C 0.59 6.97 0.72", "C 1.39 2.39 1.12", "C -1.12 5.23 1.17", "C 3.13 0.74 1.41", "C 0.60 3.51 1.74", "C -0.26 6.29 1.85", "C 2.26 1.73 2.18", "C 1.49 4.60 2.30", "C 0.56 0.05 2.48", "C -0.34 2.85 2.79", "C 0.59 5.67 2.95", "C 1.42 1.10 3.22", "C 2.36 3.94 3.40", "C 1.46 6.74 3.59", "C 0.54 2.19 3.86", "C -0.31 5.02 4.04", "C 2.34 0.46 4.28", "C 1.45 3.29 4.48", "C -1.21 6.10 4.69", "C -0.34 1.54 4.93", "C 0.57 4.37 5.12", "C -0.32 7.16 5.37", "C 2.34 2.63 5.55", "C 1.46 5.45 5.77", "C 0.56 0.89 6.01", "C -0.32 3.72 6.18", "C 0.56 6.51 6.46", "C 1.45 1.98 6.62", "C 2.35 4.82 6.83", "C 3.23 0.23 7.12", "C 0.56 3.07 7.24", "C -0.34 5.87 7.57", "C 2.34 1.31 7.70", "C 1.49 4.19 7.85", "C -0.36 2.37 8.29", "C -1.22 6.95 8.29", "C 0.57 5.21 8.63", "C 1.47 0.76 8.84", "C 2.35 3.47 8.85", "C 0.57 1.86 9.40", "C 1.29 6.31 9.49", "C -0.10 4.22 9.52", "C 1.25 3.11 9.85", "C 2.29 0.24 10.04", "C -0.05 1.20 10.60", "C -0.73 4.55 10.79", "C 1.67 5.66 10.87", "C 2.03 3.29 11.18", "C 1.19 0.37 11.26", "C 0.39 4.95 11.67", "C 2.90 2.11 11.71", "C -1.35 6.60 11.96", "C 1.18 3.83 12.28", "C 2.04 1.05 12.39", "C -0.48 5.61 12.72", "C 0.29 2.74 12.85", "C 1.22 7.29 13.03", "C 2.12 4.49 13.33", "C 1.19 1.67 13.50", "C 0.36 6.24 13.77", "C -0.58 3.40 13.95", "C 0.32 0.60 14.14", "C 1.24 5.15 14.40", "C 2.09 2.32 14.58", "C -0.56 6.88 14.83", "C 0.33 4.05 15.02", "C 2.99 1.24 15.23", "C 2.12 5.80 15.48", "C 1.21 2.97 15.66", "C 2.10 0.18 15.91", "C -0.56 4.71 16.10", "C 0.32 1.89 16.31", "C 1.22 6.45 16.56", "C 2.10 3.62 16.73", "C 1.22 0.83 17.01", "C 0.33 5.36 17.17", "C -0.57 2.52 17.37", "C -1.45 7.11 17.67", "C 1.22 4.27 17.79", "C 2.12 1.47 18.12", "C -0.56 6.03 18.24", "C 0.29 3.15 18.40", "C 2.14 4.97 18.83", "C 3.00 0.39 18.84", "C 1.21 2.13 19.17", "C 0.31 6.57 19.39", "C -0.57 3.87 19.40", "C 1.21 5.48 19.95", "C 0.49 1.03 20.04", "C 1.88 3.12 20.07", "C 0.53 4.23 20.39", "C -0.51 7.10 20.58"]}, "run_times": ["search for the boundary's low forms, on Tersoff's potential for silicon (in LAMMPS) and the learned potential PET-MAD: 586 s on 16 vCPUs (Intel Xeon).", "search for the boundary's low forms, on Kumagai's potential for silicon (in LAMMPS) and the learned potential PET-MAD: 909 s on 16 vCPUs (Intel Xeon).", "r²SCAN relaxation of the bulk, in our DFT code (2 atoms): 4 s on 16 vCPUs (AMD EPYC).", "r²SCAN relaxation of one form of the boundary, with single points of it and of the perfect crystal, in our DFT code, 4 runs (96 to 194 atoms): 89 to 175 s each on 16 vCPUs (Intel Xeon).", "r²SCAN single points of the bicrystal and the perfect crystal, in our DFT code (96 atoms): 44 s on 16 vCPUs (AMD EPYC).", "search for the weakest cut, on the learned potential PET-MAD (96 atoms): 69 s on 16 vCPUs (AMD EPYC).", "r²SCAN relaxation and single point of the cleaved cell, in our DFT code (96 atoms): 172 s on 16 vCPUs (Intel Xeon).", "HSE06 relaxation of the bulk, in our DFT code (2 atoms): 16 s on 16 vCPUs (AMD EPYC).", "HSE06 single points of the bicrystal and the perfect crystal, in our DFT code (96 atoms): 31 s on one H100.", "HSE06 single point of the cleaved cell, in our DFT code (96 atoms): 27 s on one H100.", "PBEsol relaxation of the bulk, in our DFT code (2 atoms): 5 s on 16 vCPUs (AMD EPYC).", "PBEsol single points of the bicrystal and the perfect crystal, in our DFT code (96 atoms): 15 s on one H100.", "PBEsol single point of the cleaved cell, in our DFT code (96 atoms): 13 s on one H100.", "r²SCAN single points of the bicrystal and the perfect crystal, in our DFT code, 2 runs (96 atoms): 10 to 12 s each on one H100.", "search for the perfect crystal's weakest flat cut, on the learned potential PET-MAD (66 atoms): 42 s on 8 vCPUs (AMD EPYC).", "r²SCAN relaxation and single point of the cleaved cell, in our DFT code (66 atoms): 14 s on one H100."]}